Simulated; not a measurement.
{"formula": "La3Pt13B2", "space_group": "P6/mmm", "property": "orbital make-up of the electronic states", "method": {"name": "r²SCAN, with Löwdin's projections of the states", "program": "our DFT code", "known_error": "In our tests on 61 crystals, our DFT code and VASP agreed within 0.05 eV on a centre and 1 point on a share nine times in ten, but another choice of orbitals often changes a share by 10 to 60% of itself, and typically moves a centre by 0.1 eV, or by 0.3 for an early metal's d and 0.7 for a metal's p."}, "notes": ["Our DFT code projects the states on free atoms' orbitals, made orthogonal by Löwdin's method, and our own script averages over energy, so counts and shares are approximate.", "A shell's centre is the mean energy of the middle 80% of its filled states, over all its element's atoms, and its marks are the means around their 10% and 90% points. Its count includes its share of the bonds, so a formally empty shell has one too.", "Energies are from the Fermi level, and states are counted down to −12 eV, or −17 for La 5d and B 2p. A shell may have gaps between its marks, so its centre is a mean and needn't be a level. Weight in a distant band can pull a mark far out, and the centre too.", "Densities of states are of both spins, and are converged to about 5%, except beside narrow peaks and in dips. Those at the Fermi level are averaged over about 0.1 eV, so beside a steep edge they take in its tail.", "The rest of the states lies in shells that aren't named, such as most elements' outer s, or in no orbital, as between the atoms. Most metals' empty p shells aren't projected on, so their neighbours' counts and shares take in part of that weight.", "The d shell of La is wide enough to take in part of the neighbours' states, so its weight in the filled states and at the Fermi level can be too high.", "The f shell of La is empty in the free atom, so its count is mixed in from other states, and its weight in the filled states and at the Fermi level depends much on the projection.", "These states are calculated without spin–orbit coupling, which would split Pt 5d."], "values": {"filled_shells": {"La 5d": {"electrons_per_atom": 2.0, "centre_eV": -3.5, "lower_mark_eV": -6.6, "upper_mark_eV": -0.9}, "La 4f": {"electrons_per_atom": 0.2, "centre_eV": -2.44, "lower_mark_eV": -5.2, "upper_mark_eV": -0.6}, "Pt 5d": {"electrons_per_atom": 8.9, "centre_eV": -3.47, "lower_mark_eV": -6.0, "upper_mark_eV": -1.1}, "B 2p": {"electrons_per_atom": 2.5, "centre_eV": -5.24, "lower_mark_eV": -7.9, "upper_mark_eV": -1.1}}, "states_at_the_fermi_level_per_eV_per_atom": 0.73, "mean_states_per_eV_per_atom_in_ranges_from_the_fermi_level": {"−1.5 to 0 eV": 0.85, "−0.3 to 0 eV": 0.64, "0 to 0.3 eV": 0.47, "0 to 1.5 eV": 0.38}, "shares_at_the_fermi_level_percent": {"Pt 5d": 83, "La 5d": 4, "B 2p": 2, "La 4f": 1, "the rest": 9}, "states_at_the_fermi_level_per_eV_per_atom_of_its_element": {"La 5d": 0.19, "La 4f": 0.039, "Pt 5d": 0.84, "B 2p": 0.15}}, "structure": {"cell": {"a": 5.474, "c": 12.076}, "sites": [["La", "1a", 0, 0, 0], ["La", "2e", 0, 0, 0.3298], ["Pt", "3g", 0.5, 0, 0.5], ["Pt", "4h", "1/3", "2/3", 0.3169], ["Pt", "6i", 0.5, 0, 0.1274], ["B", "2c", "1/3", "2/3", 0]], "relaxed_in": "r²SCAN", "starting_structure": "a guess, made by putting other elements into another crystal's structure, and relaxing or resizing it with learned potentials"}, "ground_state": {"method": "r²SCAN", "program": "our DFT code", "energy_above_hull_meV_per_atom": 19, "magnetic_order": "none"}, "notes_on_the_results": {"notes": ["Within 1.5 eV of the Fermi level the density of states, per eV and atom and averaged over about 0.1 eV, is highest (1.53) at −1.30 eV. Within 1.5 eV of the Fermi level it is lowest (0.31) at +0.65 eV."]}, "run_times": {"this_property": ["Our DFT code, r²SCAN single point with density of states (18 atoms, 192 k-points, 1,176-point k-mesh for the density of states): 24 s on 16 vCPUs (AMD EPYC)."]}}